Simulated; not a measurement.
{"material": "amorphous Ge₃₀Te₇₀", "family": "chalcogenide glasses", "design": {"Ge": 30, "As": 0, "Sb": 0, "Si": 0, "Ga": 0, "chalcogens": {"Te": 100}}, "nominal_atomic_percent": {"Ge": 30, "Te": 70.0}, "method": "One small cell of this glass, which a learned potential quenched from the melt. r²SCAN-D3 in the DFT code relaxed the atoms without spin, in a cell whose volume the potential had set, and HSE06 was run on the result. A gap lies between a cell's highest filled and lowest empty levels at Γ. The gap without tail states leaves about four orbitals per hundred atoms out of each band. The formation energy is from the elements' crystals, with no correction. The quench is many orders of magnitude faster than any real melt's, and the glass has no hydrogen or pores, so a deposited film may be denser or lighter. This composition may crystallise or unmix when it is really melted. In tests r²SCAN-D3 lowered the potential's resting cells by 20 to 75 meV/atom, so the potential's structures are approximate.", "check_against_measurements": "None of these values has been checked against measurements.", "atoms_in_the_cell": {"Ge": 24, "Te": 56}, "shows_crystalline_order": false, "formation_energy_ev_per_atom": 0.063, "r2scan_gap_ev": 0.508, "r2scan_gap_without_tail_states_ev": 0.905, "hse06_gap_ev": 0.728, "hse06_gap_without_tail_states_ev": 1.218, "relaxation": {"converged": true, "steps": 16, "energy_change_ev": -3.092, "largest_force_left_ev_per_angstrom": 0.034}, "structure_from_the_learned_potential": {"cubic_cell_side_angstrom": 14.069, "positions_angstrom": {"Ge": [[4.385, 5.243, 6.726], [10.442, 0.279, 3.645], [0.833, 6.296, 5.247], [11.304, 7.002, 13.834], [2.997, 13.082, 3.495], [11.051, 5.473, 5.395], [10.678, 3.494, 1.595], [13.485, 12.883, 7.707], [1.038, 6.917, 1.171], [6.88, 9.984, 10.306], [7.649, 8.097, 7.412], [11.364, 13.436, 10.944], [12.453, 2.383, 8.458], [9.604, 12.244, 12.309], [0.782, 7.545, 12.777], [3.681, 1.281, 14.054], [10.051, 10.737, 8.31], [2.531, 3.858, 2.543], [5.117, 2.103, 4.949], [10.932, 3.406, 11.774], [9.31, 2.489, 6.588], [8.815, 6.764, 13.299], [9.951, 6.697, 3.347], [11.66, 0.348, 0.216]], "Te": [[12.484, 8.256, 11.914], [6.233, 9.53, 0.853], [9.492, 1.799, 13.83], [3.416, 5.903, 0.988], [2.159, 10.076, 9.864], [12.857, 4.671, 9.717], [10.243, 1.289, 9.511], [1.201, 11.343, 6.571], [8.494, 5.315, 1.519], [1.679, 9.246, 2.213], [10.894, 10.817, 5.756], [8.379, 8.627, 4.432], [9.211, 9.766, 11.522], [9.047, 5.145, 7.052], [2.066, 9.821, 12.67], [6.276, 1.639, 7.311], [0.558, 12.17, 4.022], [6.224, 0.657, 3.005], [2.554, 8.212, 4.688], [8.925, 5.107, 11.272], [2.455, 6.229, 11.002], [11.272, 13.519, 6.115], [5.484, 4.651, 4.433], [3.471, 12.896, 0.878], [1.165, 3.737, 10.861], [6.873, 12.778, 5.086], [0.03, 5.063, 3.05], [13.297, 0.545, 12.304], [7.215, 10.912, 7.88], [4.539, 7.831, 7.204], [12.112, 2.947, 5.883], [12.721, 7.28, 6.324], [5.703, 2.77, 0.778], [12.576, 11.413, 9.716], [5.329, 4.221, 12.388], [8.868, 2.409, 3.865], [6.063, 7.883, 3.087], [11.056, 11.825, 0.506], [3.396, 13.049, 10.427], [1.431, 2.417, 0.535], [12.643, 1.166, 2.481], [0.952, 7.686, 9.033], [9.125, 12.419, 2.471], [2.62, 1.324, 4.789], [7.358, 13.49, 12.682], [1.884, 4.453, 6.784], [10.15, 8.095, 8.602], [5.665, 4.006, 8.66], [11.675, 8.187, 2.05], [4.602, 11.294, 4.677], [5.343, 11.519, 11.939], [0.549, 0.922, 8.699], [6.097, 7.412, 13.123], [6.038, 7.506, 9.81], [4.128, 1.589, 11.457], [12.515, 4.646, 13.824]]}}, "structure_relaxed_by_dft": {"cubic_cell_side_angstrom": 14.069, "positions_angstrom": {"Ge": [[4.291, 5.333, 6.828], [10.358, 0.126, 3.743], [0.623, 6.366, 5.02], [11.166, 6.881, 13.88], [3.645, 13.641, 3.441], [10.992, 5.214, 5.702], [10.837, 3.393, 1.776], [13.74, 12.943, 7.806], [1.189, 7.253, 1.233], [6.929, 9.918, 10.099], [7.831, 7.968, 7.27], [11.484, 13.395, 10.867], [12.481, 2.417, 8.506], [9.598, 12.258, 12.094], [0.541, 7.912, 12.939], [3.359, 1.062, 13.94], [10.337, 10.814, 8.107], [2.793, 4.054, 2.155], [5.078, 2.434, 4.774], [10.92, 3.182, 11.791], [9.071, 2.26, 6.63], [8.84, 6.196, 13.46], [9.946, 6.354, 3.553], [11.577, 0.233, 0.235]], "Te": [[12.222, 8.186, 11.936], [6.901, 9.602, 1.042], [9.441, 1.72, 0.079], [3.474, 6.283, 0.635], [2.143, 9.927, 9.86], [12.58, 4.621, 9.881], [10.287, 1.056, 9.308], [1.749, 11.537, 6.999], [8.415, 5.063, 1.763], [1.122, 9.498, 2.651], [11.686, 10.687, 5.732], [8.745, 8.562, 4.622], [9.211, 9.799, 11.37], [9.0, 4.907, 7.308], [1.643, 10.266, 12.666], [6.325, 1.6, 6.998], [1.248, 12.302, 4.361], [6.076, 0.927, 2.84], [2.462, 8.206, 4.655], [8.621, 4.665, 11.442], [1.991, 6.646, 10.975], [11.74, 13.477, 5.964], [5.526, 4.976, 4.538], [3.382, 12.77, 0.92], [1.214, 4.006, 11.152], [7.436, 12.841, 5.135], [0.137, 5.218, 2.642], [13.279, 0.535, 12.36], [7.066, 10.732, 7.68], [4.558, 7.861, 7.573], [12.417, 2.971, 5.882], [12.434, 7.37, 6.27], [5.256, 2.686, 0.736], [12.707, 11.383, 9.722], [4.147, 3.966, 12.052], [8.906, 2.373, 3.978], [6.255, 8.336, 3.386], [10.822, 11.786, 0.305], [3.914, 12.43, 9.628], [1.257, 2.364, 0.592], [12.648, 0.776, 2.483], [0.39, 7.734, 9.006], [8.878, 12.245, 2.652], [2.6, 1.619, 4.757], [7.407, 13.703, 12.029], [1.792, 4.573, 6.593], [10.33, 8.135, 8.441], [5.196, 3.625, 8.634], [11.451, 7.978, 2.126], [4.877, 11.825, 4.815], [5.525, 11.599, 11.711], [0.626, 1.099, 8.873], [6.591, 7.502, 13.311], [5.806, 7.536, 10.15], [3.889, 1.251, 11.342], [12.355, 4.569, 13.734]]}}, "run_times": ["a learned potential's quench at 0.5 K/ps in LAMMPS, 4 melts to a run, 4 runs (400 atoms): 4,807 to 5,590 s each on 4 vCPUs (AMD EPYC).", "a learned potential's quench of 6 small cells in LAMMPS (80 atoms): 298 s on 4 vCPUs (AMD EPYC).", "r²SCAN-D3 relaxation, 6 runs (80 atoms): 121 to 449 s each on 16 vCPUs (AMD EPYC, Intel Xeon).", "r²SCAN-D3 single point, 6 runs (80 atoms): 13 to 29 s each on 16 vCPUs (AMD EPYC, Intel Xeon).", "HSE06 single point, 6 runs (80 atoms): 31 to 78 s each on 16 vCPUs (AMD EPYC, Intel Xeon)."]}